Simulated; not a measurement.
{"material": "Pm-3m BaSnO₃(100) on Fm-3m NaH(100)", "family": "junctions of semiconductors and insulators", "design": {"substrate": "NaH", "film": "BaSnO3", "fit": 1}, "method": "One abrupt interface between two stoichiometric slabs in vacuum, at 0 K, with the film strained to the substrate. Indices are on the axes of each space group's standard setting. Each crystal was relaxed beforehand in r²SCAN+rVV10 in VASP. The learned potential PET-MAD ranked its faces and endings, and with D3 chose the arrangement, and but for magnetic metals and some other magnets set the film's thinning and inner displacements and each slab's far face, which DFT holds as they are. r²SCAN+rVV10 in our DFT code (PAW, 480 eV, dipole correction) relaxed up to 6 Å on each side of the interface, and the same atoms of each slab alone, for up to three pairs of endings. The values are those of the pair with the highest work of separation less the cost of its two cuts, which is the potential's less what the bare slabs gain in DFT. Band edges are those of the unstrained bulk crystals in HSE06, plus any spin–orbit shift from r²SCAN in VASP, lined up by the atoms' potentials in each slab's middle, and followed to the interface along any field there.", "check_against_measurements": {"summary": "The valence offsets were compared with published measurements on 103 pairs, whatever face was measured, and the conduction offsets on 40, many of them derived from measured gaps. They were 0.91 and 0.93 eV off (root mean square). Half of the valence offsets were within 0.38 eV, but 19 missed by over 1 eV, and the worst by 3.9 eV. Sorted afterwards, those with a face that is said to be made neutral by a partly filled plane, or with a warning of a field, did no better than predicting no change, and those with a gap of over 6 eV were about 1.2 eV off. The work and the dipole are unchecked. About a fifth of the library was added after this comparison: most of its magnets, ordered alloys and semimetals, every crystal of over 24 atoms, and those with Pr, Nd or a noble gas.", "properties": {"valence offset": {"bar": "missed, with a mean error in a change of 0.92 eV, against a bar of 0.35 and 1.76 for predicting no change", "least_change_taken_as_resolved": "0.95 eV"}, "conduction offset": {"bar": "missed, with a mean error in a change of 0.70 eV, against a bar of 0.35 and 1.42 for predicting no change", "least_change_taken_as_resolved": "0.95 eV"}}}, "known_limit": "Our DFT code often warns that a k-mesh, which is shifted off Γ, lacks the crystal's symmetry. For 107 bulk crystals with that warning, the HSE06 gaps were within 0.1 eV of VASP's. Its effect on the slabs is untested.", "warnings": ["Nothing tests how far the two crystals would react in time, or whether this interface could be grown. Other faces, endings or oxygen contents can give very different values."], "caution": "Some of these results are doubtful; see the notes after them.", "substrate": {"formula": "NaH", "space_group": "Fm-3m", "lattice_lengths_A": [4.759, 4.759, 4.759], "face": "(100)", "cells_in_the_ending": 1, "outer_planes_before_relaxing": "NaH, NaH at 2.4 Å", "on_the_relaxed_bare_face": "each element's outermost atom lies at a depth of 0.0 Å for H and 0.0 Å for Na", "hse06_gap_eV": 4.9, "r2scan_rvv10_gap_without_spin_orbit_coupling_eV": 4.4, "spin_orbit_coupling_included": false, "bare_ionisation_energy_eV": 5.02, "bare_electron_affinity_eV": 0.13}, "film": {"formula": "BaSnO3", "space_group": "Pm-3m", "lattice_lengths_A": [4.123, 4.123, 4.123], "face": "(100)", "cells_in_the_ending": 1, "outer_planes_before_relaxing": "SnO₂, BaO at 2.1 Å", "on_the_relaxed_bare_face": "each element's outermost atom lies at a depth of 0.0 Å for Sn, 0.0 Å for O and 1.9 Å for Ba", "note": "The lattice lengths are the unstrained crystal's, and the bare levels the strained film's.", "hse06_gap_eV": 2.58, "r2scan_rvv10_gap_without_spin_orbit_coupling_eV": 1.63, "spin_orbit_coupling_included": true, "bare_ionisation_energy_eV": 7.07, "bare_electron_affinity_eV": 4.49}, "fit": "5 cells of BaSnO₃(100) on 8 of NaH(100), with [02-1] along [001], in 90.6 Å² and 253 atoms; the film is strained by +3.2% and +3.2% in the plane and −1.6% along its normal", "values": {"valence_offset_eV": -2.09, "conduction_offset_eV": -4.4, "work_of_separation_J_per_m2": 1.5, "shortest_distance_across_A": 1.77, "interface_dipole_eV": -0.04, "alignment": "staggered (type II), with the lower conduction edge in BaSnO₃ and the higher valence edge in NaH"}, "standard_errors": {"valence_offset_eV": 0.2, "conduction_offset_eV": 0.2, "interface_dipole_eV": 0.2}, "definitions": {"valence_offset_eV": "The film's valence edge less the substrate's.", "conduction_offset_eV": "The film's conduction edge less the substrate's.", "work_of_separation_J_per_m2": "The energy to part the interface into two relaxed slabs, with the film still strained.", "shortest_distance_across_A": "The shortest distance between an atom of the substrate and one of the film.", "interface_dipole_eV": "How far joining raises the film's levels against the substrate's, from where a common vacuum level puts them.", "standard_errors": "Rough allowances for tied endings, a field in a slab, charge in r²SCAN's bands or a semimetal's gap on the k-mesh. They aren't statistical, and leave out the method's own error."}, "search": ["the learned potential PET-MAD, with D3's dispersion, relaxed 32 placings of 2 pairs of endings, and has a work of separation of 1.73 J/m² for this one", "NaH ends, before relaxing and in one cell of its face, in NaH, NaH at 2.4 Å", "BaSnO₃ ends, before relaxing and in one cell of its face, in SnO₂, BaO at 2.1 Å"], "other_endings": ["in the same DFT with BaSnO₃ ending in BaO, SnO₂ at 2.1 Å, which ranks 1.11 J/m² behind: valence offset −1.01 eV, conduction offset −3.32 eV, dipole −0.91 eV and work of separation 0.38 J/m², with a bare ionisation energy of 5.12 eV for BaSnO₃ and O–Na nearest across (its joined cell's furthest atom, of Na, moved 0.53 Å; less sure, for a field in a slab)"], "bonding": "shortest distance across 1.77 Å (Sn–H, the film's atom first); contacts within 1.17 times their covalent radii and 0.7 Å of both atoms' shortest: Sn–H 4.4 per nm² at 1.77 Å, O–Na 22.1 per nm² at 2.37–2.60 Å, Sn–Na 1.1 per nm² at 3.57 Å", "structure": {"cell_A": [[6.73, 6.73, 0.0], [-6.73, 6.73, 0.0], [0.0, 0.0, 51.2]], "symbols": "Na H Na H Na H Na H Na H Na H Na H Na H Na H Na H Na H Na H Na H Na H Na H Na H Na H Na H Na H Na H Na H Na H Na H Na H Na H Na H Na H Na H Na H Na H Na H Na H Na H Na H Na H Na H Na H Na H Na H Na H Na H Na H Na H Na H Na H Na H Na H Na H Na H Na H Na H Na H Na H Na H Na H Na H Na H Na H Na H Na H Na H Na H Na H Na H Ba O Sn O O Ba O Sn O O Ba O Sn O O Ba O Sn O O Ba O Sn O O Ba O Sn O O Ba O Sn O O Ba O Sn O O Ba O Sn O O Ba O Sn O O Ba O Sn O O Ba O Sn O O Ba O Sn O O Ba O Sn O O Ba O Sn O O Ba O Sn O O Ba O Sn O O Ba O Sn O O Ba O Sn O O Ba O Sn O O Ba O Sn O O Ba O Sn O O Ba O Sn O O Ba O Sn O O Ba O Sn O O", "substrate_atoms": 128, "positions_from_the_learned_potential_A": [[-1.68, 5.05, 6.59], [-3.37, 3.37, 6.57], [0.01, 6.74, 8.96], [-1.68, 5.05, 8.96], [-1.68, 5.05, 11.33], [-3.37, 6.73, 11.33], [-3.37, 3.37, 13.71], [-1.68, 5.05, 13.71], [-1.68, 5.05, 16.09], [-0.0, 3.37, 16.09], [-3.37, 3.37, 18.47], [-1.68, 5.05, 18.47], [-1.65, 5.04, 21.0], [3.31, 10.0, 20.7], [-2.16, 4.05, 25.17], [-1.81, 4.69, 23.17], [-1.68, 8.41, 6.59], [-3.37, 6.73, 6.57], [0.01, 10.1, 8.96], [-1.68, 8.42, 8.96], [-1.68, 8.41, 11.33], [-3.37, 10.1, 11.33], [-3.37, 6.73, 13.71], [-1.68, 8.41, 13.71], [-1.68, 8.41, 16.09], [-0.0, 6.73, 16.09], [-3.37, 6.73, 18.47], [-1.68, 8.41, 18.47], [-1.67, 8.42, 20.99], [-3.37, 6.73, 20.85], [-3.4, 6.73, 23.13], [-1.32, 8.27, 23.16], [-5.05, 8.41, 6.59], [-0.0, 0.0, 6.57], [-3.36, 10.1, 8.96], [1.69, 1.69, 8.96], [1.68, 1.68, 11.33], [-0.0, 3.37, 11.33], [0.0, 0.0, 13.71], [1.68, 1.68, 13.71], [1.68, 1.68, 16.09], [-3.37, 6.73, 16.09], [0.0, 0.0, 18.47], [1.68, 1.68, 18.47], [1.67, 1.7, 20.97], [6.64, 6.78, 20.69], [0.73, 12.28, 25.17], [1.82, 2.02, 23.16], [1.68, 5.05, 6.59], [-0.0, 3.37, 6.57], [3.38, 6.74, 8.96], [1.69, 5.05, 8.96], [1.68, 5.05, 11.33], [-0.0, 6.73, 11.33], [0.0, 3.37, 13.71], [1.68, 5.05, 13.71], [1.68, 5.05, 16.09], [3.37, 3.37, 16.09], [0.0, 3.37, 18.47], [1.68, 5.05, 18.47], [1.73, 5.03, 20.86], [0.01, 3.36, 20.9], [0.03, 3.37, 23.4], [0.82, 5.44, 24.54], [1.68, 8.41, 6.59], [-0.0, 6.73, 6.57], [-3.36, 3.37, 8.96], [1.69, 8.42, 8.96], [1.68, 8.41, 11.33], [-0.0, 10.1, 11.33], [0.0, 6.73, 13.71], [1.68, 8.41, 13.71], [1.68, 8.41, 16.09], [3.37, 6.73, 16.09], [0.0, 6.73, 18.47], [1.68, 8.41, 18.47], [1.68, 8.36, 20.86], [0.1, 6.67, 20.7], [-0.66, 7.9, 25.15], [2.12, 9.32, 24.54], [-5.05, 5.05, 6.59], [-0.0, 10.1, 6.57], [-3.36, 6.74, 8.96], [-5.04, 5.05, 8.96], [1.68, 11.78, 11.33], [0.0, 0.0, 11.33], [-0.0, 10.1, 13.71], [1.68, 11.78, 13.71], [1.68, 11.78, 16.09], [-3.37, 3.37, 16.09], [-0.0, 10.1, 18.47], [1.68, 11.78, 18.47], [1.67, 11.76, 20.97], [0.0, 10.1, 20.9], [0.0, 10.1, 23.37], [1.33, 11.92, 23.15], [-1.68, 11.78, 6.59], [3.36, 3.37, 6.57], [-6.72, 6.74, 8.96], [5.05, 5.05, 8.96], [5.05, 5.05, 11.33], [3.37, 6.73, 11.33], [3.37, 3.37, 13.71], [5.05, 5.05, 13.71], [5.05, 5.05, 16.09], [-0.0, 10.1, 16.09], [3.37, 3.37, 18.47], [5.05, 5.05, 18.47], [5.06, 5.09, 20.86], [3.42, 3.46, 20.7], [2.23, 2.67, 25.16], [-2.05, 10.87, 24.54], [-1.68, 1.68, 6.59], [3.36, 6.73, 6.57], [0.01, 3.37, 8.96], [-1.68, 1.69, 8.96], [5.05, 8.41, 11.33], [3.37, 10.1, 11.33], [3.37, 6.73, 13.71], [5.05, 8.41, 13.71], [5.05, 8.41, 16.09], [6.73, 6.73, 16.09], [3.37, 6.73, 18.47], [5.05, 8.41, 18.47], [5.01, 8.42, 20.87], [3.37, 6.73, 20.97], [3.4, 6.73, 25.17], [-0.74, 1.26, 24.54], [2.05, 2.69, 44.45], [-3.33, 6.72, 44.63], [-3.33, 6.73, 42.62], [-2.66, 8.74, 42.59], [-5.35, 7.4, 42.59], [2.05, 2.69, 40.55], [-3.33, 6.73, 40.59], [-3.33, 6.73, 38.56], [-2.65, 8.74, 38.56], [-5.35, 7.4, 38.56], [2.06, 2.69, 36.53], [-3.33, 6.73, 36.53], [-3.33, 6.73, 34.5], [-2.65, 8.74, 34.5], [-5.35, 7.4, 34.5], [2.06, 2.69, 32.47], [-3.33, 6.73, 32.47], [-3.33, 6.73, 30.49], [-2.66, 8.75, 30.43], [-5.35, 7.39, 30.42], [2.05, 2.71, 28.48], [-3.32, 6.73, 28.5], [-3.33, 6.73, 26.54], [-2.63, 8.66, 26.32], [-5.26, 7.43, 26.32], [-0.64, 8.07, 44.45], [0.71, 5.38, 44.63], [0.71, 5.38, 42.62], [1.38, 7.4, 42.59], [-1.31, 6.05, 42.59], [-0.64, 8.07, 40.55], [0.71, 5.38, 40.59], [0.71, 5.38, 38.56], [1.38, 7.4, 38.56], [-1.31, 6.05, 38.56], [-0.64, 8.07, 36.53], [0.71, 5.38, 36.53], [0.71, 5.38, 34.5], [1.38, 7.4, 34.5], [-1.31, 6.05, 34.5], [-0.64, 8.07, 32.47], [0.71, 5.38, 32.47], [0.7, 5.37, 30.44], [1.39, 7.4, 30.37], [-1.3, 6.06, 30.43], [-0.62, 8.07, 28.48], [0.63, 5.29, 28.37], [0.72, 5.35, 26.33], [1.37, 7.38, 26.42], [-1.39, 6.02, 26.33], [0.71, 12.11, 44.45], [2.06, 9.42, 44.63], [2.06, 9.42, 42.62], [-4.0, 4.71, 42.59], [0.04, 10.09, 42.59], [0.71, 12.11, 40.55], [2.06, 9.42, 40.59], [2.06, 9.42, 38.56], [-4.0, 4.71, 38.56], [0.04, 10.09, 38.56], [0.71, 12.11, 36.53], [2.06, 9.42, 36.53], [2.06, 9.42, 34.5], [-4.0, 4.71, 34.5], [0.04, 10.09, 34.5], [0.71, 12.11, 32.47], [2.06, 9.42, 32.47], [2.05, 9.43, 30.44], [-3.99, 4.7, 30.43], [0.04, 10.09, 30.43], [0.69, 12.11, 28.48], [1.97, 9.5, 28.37], [2.03, 9.4, 26.33], [-4.03, 4.79, 26.33], [0.04, 10.09, 26.13], [-1.98, 4.04, 44.45], [-0.64, 1.34, 44.63], [-0.64, 1.34, 42.62], [0.04, 3.36, 42.59], [4.07, 8.74, 42.59], [-1.98, 4.03, 40.55], [-0.64, 1.34, 40.59], [-0.64, 1.34, 38.56], [0.04, 3.36, 38.56], [4.08, 8.74, 38.56], [-1.98, 4.03, 36.53], [-0.64, 1.34, 36.53], [-0.64, 1.34, 34.5], [0.04, 3.36, 34.5], [4.08, 8.74, 34.5], [-1.98, 4.03, 32.47], [-0.64, 1.34, 32.47], [-0.63, 1.34, 30.44], [0.04, 3.36, 30.44], [4.07, 8.74, 30.37], [-1.99, 4.02, 28.48], [-0.56, 1.42, 28.37], [-0.65, 1.36, 26.34], [0.03, 3.36, 26.11], [4.05, 8.75, 26.42], [3.4, 6.73, 44.45], [-1.98, 10.76, 44.63], [-1.98, 10.76, 42.62], [5.42, 6.05, 42.59], [2.73, 4.7, 42.59], [3.4, 6.73, 40.55], [-1.98, 10.76, 40.59], [-1.98, 10.76, 38.56], [5.42, 6.05, 38.56], [2.73, 4.71, 38.56], [3.4, 6.73, 36.53], [-1.98, 10.76, 36.53], [-1.98, 10.76, 34.5], [5.42, 6.05, 34.5], [2.73, 4.71, 34.5], [3.4, 6.73, 32.47], [-1.98, 10.76, 32.47], [-1.98, 10.76, 30.44], [5.42, 6.06, 30.38], [2.73, 4.71, 30.37], [3.4, 6.73, 28.45], [-1.9, 10.68, 28.37], [-1.96, 10.78, 26.34], [5.44, 6.07, 26.43], [2.75, 4.69, 26.42]], "relaxed_positions_A": [[-1.68, 5.05, 6.59], [-3.37, 3.37, 6.57], [0.01, 6.74, 8.96], [-1.68, 5.05, 8.96], [-1.68, 5.05, 11.33], [-3.37, 6.73, 11.33], [-3.37, 3.37, 13.71], [-1.68, 5.05, 13.71], [-1.68, 5.05, 16.09], [0.0, 3.37, 16.09], [-3.37, 3.37, 18.47], [-1.68, 5.05, 18.47], [-1.69, 5.02, 20.91], [3.33, 10.02, 20.77], [-2.15, 4.06, 25.17], [-1.76, 4.75, 23.23], [-1.68, 8.41, 6.59], [-3.37, 6.73, 6.57], [0.01, 10.1, 8.96], [-1.68, 8.42, 8.96], [-1.68, 8.41, 11.33], [-3.37, 10.1, 11.33], [-3.37, 6.73, 13.71], [-1.68, 8.41, 13.71], [-1.68, 8.41, 16.09], [0.0, 6.73, 16.09], [-3.37, 6.73, 18.47], [-1.68, 8.41, 18.47], [-1.65, 8.4, 20.91], [-3.36, 6.73, 20.85], [-3.37, 6.73, 23.03], [-1.38, 8.32, 23.23], [-5.05, 8.41, 6.59], [-0.0, 0.0, 6.57], [-3.36, 10.1, 8.96], [1.69, 1.69, 8.96], [1.68, 1.68, 11.33], [0.0, 3.37, 11.33], [0.0, 0.0, 13.71], [1.68, 1.68, 13.71], [1.68, 1.68, 16.09], [-3.37, 6.73, 16.09], [0.0, 0.0, 18.47], [1.68, 1.68, 18.47], [1.7, 1.71, 20.9], [6.65, 6.76, 20.77], [0.73, 12.27, 25.17], [1.79, 1.97, 23.22], [1.68, 5.05, 6.59], [-0.0, 3.37, 6.57], [3.38, 6.74, 8.96], [1.69, 5.05, 8.96], [1.68, 5.05, 11.33], [0.0, 6.73, 11.33], [0.0, 3.37, 13.71], [1.68, 5.05, 13.71], [1.68, 5.05, 16.09], [3.37, 3.37, 16.09], [0.0, 3.37, 18.47], [1.68, 5.05, 18.47], [1.73, 5.07, 20.77], [0.01, 3.36, 20.9], [0.02, 3.36, 23.12], [0.75, 5.41, 24.64], [1.68, 8.41, 6.59], [-0.0, 6.73, 6.57], [-3.36, 3.37, 8.96], [1.69, 8.42, 8.96], [1.68, 8.41, 11.33], [0.0, 10.1, 11.33], [0.0, 6.73, 13.71], [1.68, 8.41, 13.71], [1.68, 8.41, 16.09], [3.37, 6.73, 16.09], [0.0, 6.73, 18.47], [1.68, 8.41, 18.47], [1.71, 8.37, 20.77], [0.08, 6.7, 20.77], [-0.67, 7.9, 25.16], [2.08, 9.37, 24.64], [-5.05, 5.05, 6.59], [-0.0, 10.1, 6.57], [-3.36, 6.74, 8.96], [-5.04, 5.05, 8.96], [1.68, 11.78, 11.33], [0.0, 0.0, 11.33], [0.0, 10.1, 13.71], [1.68, 11.78, 13.71], [1.68, 11.78, 16.09], [-3.37, 3.37, 16.09], [0.0, 10.1, 18.47], [1.68, 11.78, 18.47], [1.66, 11.79, 20.9], [0.0, 10.1, 20.9], [0.0, 10.1, 23.12], [1.4, 11.87, 23.22], [-1.68, 11.78, 6.59], [3.36, 3.37, 6.57], [-6.72, 6.74, 8.96], [5.05, 5.05, 8.96], [5.05, 5.05, 11.33], [3.37, 6.73, 11.33], [3.37, 3.37, 13.71], [5.05, 5.05, 13.71], [5.05, 5.05, 16.09], [0.0, 10.1, 16.09], [3.37, 3.37, 18.47], [5.05, 5.05, 18.47], [5.03, 5.09, 20.77], [3.4, 3.45, 20.77], [2.22, 2.66, 25.16], [-2.01, 10.81, 24.64], [-1.68, 1.68, 6.59], [3.36, 6.73, 6.57], [0.01, 3.37, 8.96], [-1.68, 1.69, 8.96], [5.05, 8.41, 11.33], [3.37, 10.1, 11.33], [3.37, 6.73, 13.71], [5.05, 8.41, 13.71], [5.05, 8.41, 16.09], [6.73, 6.73, 16.09], [3.37, 6.73, 18.47], [5.05, 8.41, 18.47], [5.01, 8.39, 20.77], [3.37, 6.73, 21.0], [3.4, 6.72, 25.17], [-0.69, 1.31, 24.64], [2.05, 2.69, 44.5], [-3.33, 6.72, 44.68], [-3.33, 6.72, 42.67], [-2.66, 8.74, 42.64], [-5.35, 7.39, 42.64], [2.05, 2.69, 40.59], [-3.33, 6.73, 40.63], [-3.33, 6.72, 38.6], [-2.66, 8.74, 38.6], [-5.35, 7.4, 38.6], [2.05, 2.69, 36.58], [-3.33, 6.72, 36.58], [-3.33, 6.72, 34.55], [-2.66, 8.74, 34.55], [-5.35, 7.4, 34.55], [2.05, 2.69, 32.52], [-3.33, 6.72, 32.52], [-3.33, 6.72, 30.53], [-2.66, 8.75, 30.52], [-5.36, 7.39, 30.52], [2.05, 2.71, 28.49], [-3.33, 6.73, 28.56], [-3.33, 6.72, 26.6], [-2.65, 8.66, 26.44], [-5.27, 7.4, 26.44], [-0.64, 8.07, 44.5], [0.71, 5.38, 44.68], [0.71, 5.38, 42.67], [1.38, 7.4, 42.64], [-1.31, 6.05, 42.64], [-0.64, 8.07, 40.59], [0.71, 5.38, 40.63], [0.71, 5.38, 38.6], [1.38, 7.4, 38.6], [-1.31, 6.05, 38.6], [-0.64, 8.07, 36.58], [0.71, 5.38, 36.58], [0.71, 5.38, 34.55], [1.38, 7.4, 34.55], [-1.31, 6.05, 34.55], [-0.64, 8.07, 32.52], [0.71, 5.38, 32.52], [0.7, 5.38, 30.48], [1.38, 7.4, 30.47], [-1.3, 6.06, 30.52], [-0.62, 8.08, 28.49], [0.65, 5.34, 28.45], [0.72, 5.35, 26.41], [1.37, 7.38, 26.49], [-1.39, 6.05, 26.45], [0.71, 12.11, 44.5], [2.05, 9.41, 44.68], [2.05, 9.42, 42.67], [-4.0, 4.7, 42.64], [0.03, 10.09, 42.64], [0.7, 12.11, 40.59], [2.05, 9.42, 40.63], [2.05, 9.42, 38.6], [-4.0, 4.71, 38.6], [0.03, 10.09, 38.6], [0.71, 12.11, 36.58], [2.05, 9.42, 36.58], [2.05, 9.42, 34.55], [-4.0, 4.71, 34.55], [0.03, 10.09, 34.55], [0.71, 12.11, 32.52], [2.05, 9.42, 32.52], [2.05, 9.42, 30.48], [-4.0, 4.7, 30.52], [0.03, 10.09, 30.51], [0.69, 12.1, 28.49], [2.02, 9.48, 28.45], [2.03, 9.4, 26.4], [-4.01, 4.79, 26.44], [0.03, 10.09, 26.38], [-1.99, 4.03, 44.5], [-0.64, 1.34, 44.68], [-0.64, 1.34, 42.67], [0.03, 3.36, 42.64], [4.07, 8.74, 42.64], [-1.99, 4.03, 40.59], [-0.64, 1.34, 40.63], [-0.64, 1.34, 38.6], [0.03, 3.36, 38.6], [4.07, 8.74, 38.6], [-1.98, 4.03, 36.58], [-0.64, 1.34, 36.58], [-0.64, 1.34, 34.55], [0.03, 3.36, 34.55], [4.07, 8.74, 34.55], [-1.98, 4.03, 32.52], [-0.64, 1.34, 32.52], [-0.63, 1.34, 30.48], [0.03, 3.36, 30.51], [4.08, 8.74, 30.47], [-1.98, 4.01, 28.49], [-0.58, 1.38, 28.45], [-0.65, 1.37, 26.41], [0.03, 3.36, 26.38], [4.05, 8.75, 26.5], [3.4, 6.73, 44.5], [-1.98, 10.76, 44.68], [-1.98, 10.76, 42.67], [5.42, 6.05, 42.64], [2.73, 4.7, 42.64], [3.4, 6.72, 40.59], [-1.98, 10.76, 40.63], [-1.98, 10.76, 38.6], [5.42, 6.05, 38.6], [2.73, 4.71, 38.6], [3.4, 6.72, 36.58], [-1.98, 10.76, 36.58], [-1.98, 10.76, 34.55], [5.42, 6.05, 34.55], [2.73, 4.71, 34.55], [3.4, 6.72, 32.52], [-1.98, 10.76, 32.52], [-1.99, 10.76, 30.48], [5.42, 6.05, 30.47], [2.72, 4.71, 30.47], [3.4, 6.72, 28.47], [-1.95, 10.7, 28.45], [-1.96, 10.78, 26.41], [5.43, 6.07, 26.5], [2.75, 4.7, 26.49]], "largest_force_eV_per_A": 0.072}, "notes_on_the_results": {"warnings": ["The slab of BaSnO₃ carries a field, by which its levels are put 0.15 eV lower at the interface than in its middle. The values are less sure for that.", "In r²SCAN's narrower gaps the two crystals' bands overlap, so charge that passes between them may make the offsets too small.", "The joined cell has rearranged, moving an atom of Na in NaH by 2.4 Å, and another search could end elsewhere.", "The crystals have begun to react or mix, and the values include that. These atoms have lost at least half of their shortest bonds to their own crystal, and are bonded to the other: 4 Na of NaH (from H to O)."]}, "run_times": ["structure search with the learned potential PET-MAD and D3 (253 atoms): 1,015 s on 16 vCPUs (AMD EPYC).", "r²SCAN+rVV10 potentials and edges of a bulk crystal in our DFT code, 2 runs (2 to 5 atoms): 5 to 8 s each on 16 vCPUs (AMD EPYC).", "HSE06 band edges of a bulk crystal in our DFT code, 2 runs (2 to 5 atoms): 4 to 6 s each on 16 vCPUs (AMD EPYC).", "r²SCAN+rVV10 relaxation of a slab in our DFT code, 5 runs (125 to 253 atoms): 37 to 851 s each on 16 vCPUs (AMD EPYC, Intel Xeon).", "r²SCAN+rVV10 single point of a slab in our DFT code, 5 runs (125 to 253 atoms): 34 to 251 s each on 16 vCPUs (AMD EPYC, Intel Xeon)."]}